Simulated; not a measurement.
{"material": "amorphous Si₅₈Y₄₂ oxynitride with 9% N", "family": "silicate, aluminate and oxynitride glasses", "design": {"Al": 0, "Mg": 0, "Sr": 0, "La": 0, "Y": 42, "Sc": 0, "Ta": 0, "Ti": 0, "nitrogen": 9}, "nominal_atomic_percent": {"Si": 21.38, "Y": 15.48, "O": 57.46, "N": 5.68}, "method": "One small cell of this glass, which a learned potential quenched from the melt. r²SCAN in the DFT code relaxed the atoms without spin, in a cell whose volume the potential had set, and HSE06 was run on the result. A gap lies between a cell's highest filled and lowest empty levels at Γ, so tail and defect states count. The formation energy is from the elements' crystals and O₂ and N₂ molecules, with no correction. The quench is many orders of magnitude faster than any real melt's, and the glass has no hydrogen or pores, so a deposited film may be denser or lighter. This composition may crystallise, unmix or lose nitrogen when it is really melted.", "check_against_measurements": "None of these values has been checked against measurements.", "atoms_in_the_cell": {"N": 5, "O": 46, "Si": 17, "Y": 13}, "shows_crystalline_order": false, "formation_energy_ev_per_atom": -3.108, "r2scan_gap_ev": 4.236, "hse06_gap_ev": 5.141, "relaxation": {"converged": true, "steps": 8, "energy_change_ev": -0.15, "largest_force_left_ev_per_angstrom": 0.027}, "structure_from_the_learned_potential": {"cubic_cell_side_angstrom": 10.314, "positions_angstrom": {"N": [[1.371, 10.012, 10.016], [8.691, 6.21, 0.794], [5.307, 3.189, 7.946], [2.927, 1.612, 8.418], [7.945, 0.726, 2.499]], "O": [[9.828, 1.716, 0.082], [1.234, 6.295, 1.643], [6.041, 1.986, 0.474], [0.502, 7.268, 9.759], [8.979, 6.348, 3.424], [1.917, 2.114, 0.907], [2.773, 9.084, 8.096], [6.525, 10.08, 4.773], [7.802, 9.253, 8.226], [2.545, 4.351, 8.166], [0.379, 0.382, 2.228], [1.162, 8.712, 5.573], [5.212, 0.494, 7.322], [8.118, 2.255, 5.394], [9.537, 10.081, 4.481], [7.667, 4.084, 9.508], [7.093, 4.464, 3.405], [9.306, 4.601, 5.069], [3.867, 2.261, 5.866], [5.679, 1.92, 3.399], [3.288, 6.469, 9.206], [4.511, 4.73, 4.468], [5.462, 9.887, 2.366], [10.096, 0.139, 6.94], [6.775, 7.465, 2.441], [4.217, 7.225, 4.266], [7.439, 6.562, 8.635], [0.457, 4.513, 0.004], [6.35, 7.915, 6.58], [9.05, 7.566, 6.753], [2.846, 2.406, 3.407], [3.674, 0.038, 4.476], [7.533, 4.104, 6.923], [4.017, 10.211, 10.257], [9.196, 8.601, 2.271], [10.056, 3.212, 7.182], [6.506, 8.745, 0.211], [3.636, 6.217, 6.564], [7.602, 1.723, 8.255], [9.559, 3.796, 2.546], [3.797, 4.163, 1.429], [1.193, 6.538, 7.276], [1.435, 1.172, 5.221], [6.038, 5.556, 0.4], [1.992, 5.572, 4.44], [4.368, 7.592, 1.512]], "Si": [[4.279, 1.875, 7.456], [6.98, 3.214, 8.225], [3.502, 5.932, 4.946], [5.721, 8.481, 1.558], [0.789, 0.911, 0.734], [8.875, 3.456, 6.185], [2.814, 0.07, 9.114], [6.488, 0.492, 3.327], [8.684, 4.708, 3.537], [2.96, 1.444, 4.699], [0.523, 10.193, 5.508], [8.387, 7.231, 2.147], [7.465, 5.706, 9.978], [2.582, 5.935, 7.806], [0.129, 6.038, 0.431], [7.614, 7.759, 7.541], [9.293, 10.135, 2.845]], "Y": [[2.5, 7.917, 0.377], [8.106, 2.554, 1.135], [0.492, 8.603, 8.026], [6.213, 0.198, 9.389], [4.318, 4.478, 9.658], [5.183, 5.687, 2.538], [4.606, 8.879, 5.777], [4.166, 1.673, 1.647], [5.92, 3.255, 5.104], [0.235, 6.699, 5.29], [7.909, 0.271, 6.429], [1.676, 4.046, 2.256], [0.98, 2.914, 8.847]]}}, "structure_relaxed_by_dft": {"cubic_cell_side_angstrom": 10.314, "positions_angstrom": {"N": [[1.283, 10.106, 9.988], [8.703, 6.2, 0.771], [5.327, 3.18, 7.883], [2.945, 1.615, 8.432], [7.952, 0.721, 2.499]], "O": [[9.75, 1.784, 0.14], [1.215, 6.264, 1.659], [5.979, 1.99, 0.448], [0.517, 7.288, 9.79], [8.972, 6.366, 3.423], [1.883, 2.141, 0.902], [2.731, 9.041, 8.243], [6.52, 10.095, 4.758], [7.997, 9.239, 8.346], [2.541, 4.334, 8.186], [0.369, 0.4, 2.233], [1.196, 8.721, 5.616], [5.198, 0.468, 7.328], [8.1, 2.23, 5.381], [9.549, 10.008, 4.459], [7.647, 4.063, 9.495], [7.108, 4.446, 3.359], [9.3, 4.598, 5.057], [3.869, 2.235, 5.854], [5.687, 1.919, 3.373], [3.319, 6.435, 9.202], [4.527, 4.715, 4.453], [5.477, 9.879, 2.346], [10.083, 0.148, 6.904], [6.786, 7.467, 2.421], [4.255, 7.197, 4.295], [7.435, 6.538, 8.621], [0.478, 4.527, 10.273], [6.411, 8.115, 6.685], [9.049, 7.548, 6.754], [2.823, 2.438, 3.411], [3.642, 0.057, 4.407], [7.545, 4.093, 6.892], [3.958, 10.202, 0.005], [9.202, 8.602, 2.207], [10.075, 3.199, 7.13], [6.447, 8.701, 0.172], [3.666, 6.149, 6.589], [7.594, 1.708, 8.236], [9.573, 3.821, 2.542], [3.796, 4.173, 1.426], [1.207, 6.548, 7.316], [1.422, 1.162, 5.205], [6.032, 5.537, 0.396], [2.019, 5.596, 4.473], [4.364, 7.574, 1.537]], "Si": [[4.283, 1.862, 7.447], [6.994, 3.203, 8.192], [3.533, 5.912, 4.974], [5.712, 8.467, 1.539], [0.721, 0.969, 0.743], [8.88, 3.431, 6.152], [2.767, 0.096, 9.159], [6.488, 0.491, 3.307], [8.694, 4.728, 3.529], [2.936, 1.454, 4.679], [0.519, 10.178, 5.497], [8.396, 7.224, 2.123], [7.464, 5.685, 9.973], [2.59, 5.913, 7.815], [0.153, 6.035, 0.424], [7.675, 7.798, 7.611], [9.299, 10.121, 2.835]], "Y": [[2.548, 7.943, 0.293], [8.036, 2.588, 1.203], [0.429, 8.66, 8.088], [6.205, 0.191, 9.399], [4.323, 4.428, 9.635], [5.185, 5.672, 2.526], [4.682, 8.942, 5.68], [4.133, 1.646, 1.659], [5.905, 3.245, 5.139], [0.27, 6.72, 5.348], [7.911, 0.232, 6.464], [1.655, 4.045, 2.232], [0.975, 2.908, 8.824]]}}, "run_times": ["a learned potential's quench at 7 K/ps in LAMMPS, 4 melts to a run, 4 runs (399 to 404 atoms): 3,385 to 3,523 s each on 4 vCPUs (AMD EPYC, Intel Xeon).", "a learned potential's quench of 6 small cells in LAMMPS (79 atoms): 182 s on 4 vCPUs (Intel Xeon).", "r²SCAN relaxation, 6 runs (79 to 81 atoms): 18 to 198 s each on 16 vCPUs (AMD EPYC, Intel Xeon).", "r²SCAN single point, 6 runs (79 to 81 atoms): 7 to 10 s each on 16 vCPUs (AMD EPYC).", "HSE06 single point, 6 runs (79 to 81 atoms): 10 to 43 s each on 16 vCPUs (AMD EPYC, Intel Xeon)."]}